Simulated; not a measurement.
{"formula": "La3PdO", "space_group": "Pnma", "property": "plasma frequency and Fermi velocity", "method": {"name": "r²SCAN", "program": "The DFT code and BoltzTraP2 26.3.1", "known_error": "In our tests on 28 metals, its plasma frequencies missed the measured ones by 13% in the median and were mostly too high, most of all in the magnets Fe and FeSn, at 1.7 and 2.6 times the measured."}, "notes": ["BoltzTraP2 interpolated the bands from 3458 irreducible k-points. The sums over the Fermi surface are at 300 K, without spin–orbit coupling. The plasma frequency is Drude's, unscreened. All electrons are taken to have one mean free path λ, which isn't calculated. Correlations that make electrons heavier are left out."], "values": {"plasma_frequency_eV": 2.1, "rms_fermi_velocity_1e5_m_per_s": 2.43, "resistivity_times_mean_free_path_1e-16_ohm_m2": 29.1, "lowest_plasma_frequency_eV": 1.99, "highest_plasma_frequency_eV": 2.26, "resistivity_times_mean_free_path_along_best_axis_1e-16_ohm_m2": 26.5, "resistivity_times_mean_free_path_along_worst_axis_1e-16_ohm_m2": 30.9}, "structure": {"cell": {"a": 7.196, "b": 10.161, "c": 6.765}, "sites": [["La", "4c", 0.0269, 0.25, 0.1179], ["La", "8d", 0.1899, 0.0556, 0.6882], ["Pd", "4c", 0.4099, 0.25, 0.9477], ["O", "4a", 0, 0, 0]], "relaxed_in": "r²SCAN", "starting_structure": "a guess, made by putting other elements into another crystal's structure, and relaxing or resizing it with learned potentials"}, "ground_state": {"method": "r²SCAN", "program": "dft", "energy_above_hull_meV_per_atom": 29, "magnetic_order": "none"}, "notes_on_the_results": {"notes": ["The plasma frequency is 2.26 eV along a, 2.06 along c and 1.99 along b, with a root mean square of 2.10. On their own k-mesh, these sums have 0.71 states per eV and atom at the Fermi level.", "The resistivity times λ is 26.5 × 10⁻¹⁶ Ω m² along a, 30.3 along c and 30.9 along b, with a harmonic mean of 29.1."]}, "run_times": {"this_property": ["r²SCAN single point with band energies, 15 runs (20 atoms, 96 k-points): from 28 s (bands at 36 k-points) to 3.4 min (bands at 865 k-points) on 16 vCPUs, summing to 25 min.", "BoltzTraP2, band interpolation and Boltzmann transport, 5 runs (20 atoms, 12 bands): from 2 s (36 irreducible k-points) to 10 s (1,323 irreducible k-points) on 4 vCPUs (AMD EPYC), summing to 21 s.", "BoltzTraP2, band interpolation and Boltzmann transport (20 atoms, 12 bands, 3,458 irreducible k-points): 45 s on 32 vCPUs (Intel Xeon).", "Together these used 7.2 vCPU-hours."]}}